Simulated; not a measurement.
{"formula": "SrSbF7", "space_group": "P-1", "property": "elastic stiffness", "method": {"name": "r²SCAN, from the stresses under strains of about 1% with the atoms relaxed, at 0 K", "program": "dft", "known_error": "In our tests of r²SCAN on semiconductors and insulators without moments, the bulk modulus was typically 6% from the measured one (167 crystals), and the shear modulus 4%, mostly too high (57)."}, "notes": ["The constants are the independent ones, in Voigt's notation, with x along a and y in the plane of a and b.", "The first three moduli are a polycrystal's, as Hill's means of Reuss's and Voigt's bounds, and they give the sound speeds and the Debye temperature. The hydrostatic bulk modulus is a single crystal's, in the limit of zero pressure. The minimum conductivity is Cahill's estimate of what vibrations alone would carry in the same solid fully disordered, at high temperature, and isn't the crystal's.", "An elastically stable crystal can still have unstable vibrations.", "The values leave out spin–orbit coupling.", "The remaining notes are on the crystal's structure and ground state.", "The gap of a halide in r²SCAN is typically 25 to 35% too narrow, by our tests."], "caution": "Some of these results are doubtful; see the notes after them.", "values": {"bulk_modulus_GPa": 35.1, "shear_modulus_GPa": 13.8, "young_modulus_GPa": 36.7, "poisson_ratio": 0.33, "elastically_stable": true, "elastic_constants_GPa": {"C11": 76.9, "C12": 22.7, "C13": 13.0, "C22": 61.3, "C23": 37.4, "C33": 48.0, "C44": 24.8, "C55": 9.5, "C66": 13.8, "C14": 2.9, "C15": 2.6, "C16": 3.0, "C24": 2.9, "C25": 1.4, "C26": 4.0, "C34": -1.2, "C35": -7.0, "C36": 1.3, "C45": 0.7, "C46": 0.7, "C56": 3.2}, "density_g_per_cm3": 4.24, "hydrostatic_bulk_modulus_GPa": 33.3, "bulk_modulus_bounds_GPa": [33.3, 36.9], "shear_modulus_bounds_GPa": [10.5, 17.2], "universal_anisotropy_index": 3.3, "bulk_over_shear_modulus": 2.54, "young_moduli_along_x_y_z_GPa": [67.8, 25.1, 18.2], "linear_compressibilities_along_x_y_z_per_TPa": [9.17, 0.91, 20.0], "longitudinal_sound_speed_km_per_s": 3.55, "transverse_sound_speed_km_per_s": 1.81, "mean_sound_speed_km_per_s": 2.02, "debye_temperature_K": 245, "minimum_lattice_thermal_conductivity_W_per_m_K": 0.66}, "structure": {"cell": {"a": 4.716, "b": 7.368, "c": 8.068, "alpha": 104.03, "beta": 83.98, "gamma": 98.64}, "sites": [["Sr", "2i", 0.2423, 0.3234, 0.3459], ["Sb", "2i", 0.3296, 0.1828, 0.8203], ["F", "2i", 0.0947, -0.0506, 0.8206], ["F", "2i", 0.1923, 0.1822, 0.6064], ["F", "2i", 0.0365, 0.3173, 0.9388], ["F", "2i", 0.2547, 0.6005, 0.5808], ["F", "2i", 0.4266, 0.5914, 0.1969], ["F", "2i", 0.5377, 0.8074, 0.9631], ["F", "2i", 0.6191, 1.0373, 0.705]], "relaxed_in": "r²SCAN", "starting_structure": "a guess, made by putting other elements into another crystal's structure, and relaxing or resizing it with learned potentials"}, "ground_state": {"method": "r²SCAN", "program": "dft", "energy_above_hull_meV_per_atom": 0, "magnetic_order": "none"}, "notes_on_the_results": {"notes": ["The crystal is so anisotropic that its polycrystal's shear modulus, and what follows from that, is only a rough guide.", "The remaining notes are on the crystal's structure and ground state.", "The crystal's relaxation moved far from the starting structure."]}, "run_times": {"this_property": ["r²SCAN relaxation in a fixed cell for the elastic constants, 13 runs (18 atoms, 72 k-points): from 13 s (3 steps) to 26 s (5 steps) on 16 vCPUs (AMD EPYC), summing to 4.2 min."]}}